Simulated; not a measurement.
{"material": "R-3m PtTe(0001) on P-4m2 AlInAs₂(112) [zincblende (110)]", "family": "metals on semiconductors and insulators", "design": {"substrate": "AlInAs2", "film": "PtTe", "fit": 1}, "method": "One abrupt interface between two stoichiometric slabs in vacuum, at 0 K, with the film strained to the substrate. Indices are on the axes of each space group's standard setting. Each crystal was relaxed beforehand in r²SCAN+rVV10 in VASP. The learned potential PET-MAD ranked its faces and endings, and with D3 chose the arrangement, and but for magnetic metals and some other magnets set the film's thinning and inner displacements and each slab's far face, which DFT holds as they are. r²SCAN+rVV10 in our DFT code (PAW, 480 eV, dipole correction) relaxed up to 6 Å on each side of the interface, and the same atoms of each slab alone, for up to three pairs of endings. The values are those of the pair with the highest work of separation less the cost of its two cuts, which is the potential's less what the bare slabs gain in DFT. Band edges are those of the unstrained bulk crystals in HSE06, plus any spin–orbit shift from r²SCAN in VASP, lined up by the atoms' potentials in each slab's middle, and followed to the interface along any field there.", "check_against_measurements": {"summary": "The barriers were compared with published measurements on 249 pairs, whatever face was measured and with a pair's two barriers related by its measured gap, and were 0.45 eV off for electrons and 0.53 for holes (root mean square), with the largest misses on wide gaps. Their differences between two substrates under one metal beat predicting none, though for electrons only narrowly without the gaps of over 5 eV, but those between two metals on one substrate didn't: they were 0.44 eV off against 0.38, though 70% of those measured at 0.2 eV or more had the right sign. The works were compared with those of 62 pairs, mostly from liquid drops on ceramics or glass and then raised by 28% (the median by which the solid metals' calculated surface energies exceed their liquids' measured surface tensions), and were 0.76 J/m² too high on average, most of all on nitrides, SiC and diamond, and their differences were worse than predicting none (1.04 against 0.54 J/m²). The dipole is unchecked. Where two metals' barriers were calculated to differ by 0.65 eV or more, the measured difference was typically a third of that, so a ranking of metals is the calculation's, and may not hold in real contacts. The 25 electron barriers that were calculated at 0.6 eV or less, with 1.5 eV or more for holes, were 0.5 eV too low on average. About a fifth of the library was added after this comparison: most of its magnets, ordered alloys and semimetals, every crystal of over 24 atoms, and those with Pr, Nd or a noble gas. Eleven electron barriers with those metals, seven of them Cr's, were then 0.77 eV off, or 0.43 without Cr on BN, which was 2.2 eV too low. Three more were stopped unfinished.", "properties": {"electron barrier": {"bar": "missed, with an error in a change of substrate of 0.63 eV, against a bar of 0.40 and 1.31 for predicting no change", "least_change_taken_as_resolved": "0.65 eV"}, "hole barrier": {"bar": "missed, with an error in a change of substrate of 0.80 eV, against a bar of 0.40 and 1.71 for predicting no change", "least_change_taken_as_resolved": "0.8 eV"}}, "failed": {"a barrier's change between two metals on one substrate": "an error of 0.44 eV, against a bar of 0.40 and 0.38 for predicting no change", "work of separation": "an error in a change of 1.04 J/m², against a bar of 0.45 and 0.54 for predicting no change"}}, "known_limit": "Against measurements of liquid metals on crystals with a gap, this method's works of separation did worse than predicting no change. They are those of ideal, clean faces, and can be many times the measured ones, above all on diamond, SiC and nitrides.", "warnings": ["AlInAs₂ is a small ordered cell, which stands for a crystal whose mixed atoms are usually disordered. Its gap and band edges may differ from a random one's by a few tenths of an eV.", "Nothing tests how far the two crystals would react in time, or whether this interface could be grown. Other faces, endings or oxygen contents can give very different values."], "substrate": {"formula": "AlInAs2", "space_group": "P-4m2", "lattice_lengths_A": [4.14, 4.14, 5.898], "face": "(112)", "cells_in_the_ending": 1, "outer_planes_before_relaxing": "AlInAs₂, AlInAs₂ at 2.2 Å", "on_the_relaxed_bare_face": "each element's outermost atom lies at a depth of 0.0 Å for As, 0.7 Å for In and 0.8 Å for Al", "hse06_gap_eV": 1.4, "r2scan_rvv10_gap_without_spin_orbit_coupling_eV": 1.22, "spin_orbit_coupling_included": true, "bare_ionisation_energy_eV": 5.35, "bare_electron_affinity_eV": 3.95}, "film": {"formula": "PtTe", "space_group": "R-3m", "lattice_lengths_A": [3.96, 3.96, 20.328], "face": "(0001)", "cells_in_the_ending": 1, "outer_planes_before_relaxing": "Te, Pt at 1.2 Å, Pt at 2.7 Å", "on_the_relaxed_bare_face": "each element's outermost atom lies at a depth of 0.0 Å for Te and 1.3 Å for Pt", "note": "The lattice lengths are the unstrained crystal's, and the bare levels the strained film's.", "bare_work_function_eV": 4.73}, "fit": "11 cells of PtTe(0001) on 3 of AlInAs₂(112), with [41-50] along [20-1], in 146.0 Å² and 220 atoms; the film is strained by +1.9% and −4.1% in the plane and +2.0% along its normal", "values": {"electron_barrier_eV": 0.68, "hole_barrier_eV": 0.72, "work_of_separation_J_per_m2": 0.39, "shortest_distance_across_A": 2.79, "interface_dipole_eV": 0.1}, "standard_errors": {}, "definitions": {"electron_barrier_eV": "The substrate's conduction edge less the Fermi level.", "hole_barrier_eV": "The Fermi level less the substrate's valence edge.", "work_of_separation_J_per_m2": "The energy to part the interface into two relaxed slabs, with the film still strained.", "shortest_distance_across_A": "The shortest distance between an atom of the substrate and one of the film.", "interface_dipole_eV": "How far joining raises the film's levels against the substrate's, from where a common vacuum level puts them."}, "search": ["the learned potential PET-MAD, with D3's dispersion, relaxed 32 placings, and has a work of separation of 0.41 J/m² for this one", "AlInAs₂ ends, before relaxing and in one cell of its face, in AlInAs₂, AlInAs₂ at 2.2 Å", "PtTe ends, before relaxing and in one cell of its face, in Te, Pt at 1.2 Å, Pt at 2.7 Å", "AlInAs₂'s indices are on its ordered cell's axes, and its (112) is the (110) face of its parent zincblende"], "other_endings": [], "bonding": "shortest distance across 2.79 Å (Te–Al, the film's atom first); contacts within 1.17 times their covalent radii and 0.7 Å of both atoms' shortest: Te–Al 2.1 per nm² at 2.79–2.98 Å, Te–As 2.1 per nm² at 2.79–2.92 Å, Te–In 2.1 per nm² at 2.93–3.11 Å", "structure": {"cell_A": [[5.855, 8.311, 0.0], [-11.709, 8.311, 0.0], [0.0, 0.0, 48.0]], "symbols": "As In Al As As In Al As As In Al As As In Al As As In Al As As In Al As As In Al As As In Al As As In Al As As In Al As As In Al As As In Al As As In Al As As In Al As As In Al As As In Al As As In Al As As In Al As As In Al As As In Al As As In Al As As In Al As As In Al As As In Al As As In Al As As In Al As As In Al As As In Al As As In Al As As In Al As As In Al As As In Al As As In Al As Te Pt Pt Te Te Pt Pt Te Te Pt Pt Te Te Pt Pt Te Te Pt Pt Te Te Pt Pt Te Te Pt Pt Te Te Pt Pt Te Te Pt Pt Te Te Pt Pt Te Te Pt Pt Te Te Pt Pt Te Te Pt Pt Te Te Pt Pt Te Te Pt Pt Te Te Pt Pt Te Te Pt Pt Te Te Pt Pt Te Te Pt Pt Te Te Pt Pt Te Te Pt Pt Te Te Pt Pt Te", "substrate_atoms": 132, "positions_from_the_learned_potential_A": [[-1.55, 10.13, 6.7], [-6.28, 12.36, 7.46], [-6.29, 8.14, 7.51], [-7.6, 6.2, 6.88], [-10.25, 8.08, 9.03], [-2.91, 10.24, 8.98], [-2.93, 14.41, 9.03], [-4.37, 12.41, 9.22], [-7.33, 6.02, 11.07], [-5.88, 16.51, 11.2], [-5.87, 12.34, 11.2], [-1.5, 10.36, 11.24], [-4.39, 12.27, 13.16], [-2.93, 14.44, 13.25], [-2.93, 10.28, 13.25], [-10.25, 8.29, 13.34], [-1.46, 10.21, 15.24], [-0.0, 12.37, 15.33], [-5.85, 16.53, 15.33], [-7.32, 6.23, 15.42], [-10.25, 8.14, 17.32], [-2.93, 10.31, 17.41], [-2.93, 14.47, 17.41], [-4.39, 12.48, 17.5], [-7.32, 6.08, 19.39], [-5.85, 16.56, 19.48], [-0.0, 12.4, 19.48], [-1.46, 10.42, 19.57], [-4.39, 12.33, 21.47], [-2.93, 14.5, 21.56], [-2.93, 10.34, 21.56], [-4.39, 8.35, 21.65], [-1.46, 10.23, 23.53], [-5.88, 12.44, 23.61], [0.01, 0.02, 23.63], [-7.27, 6.27, 23.66], [-10.15, 8.25, 25.57], [-2.98, 10.3, 25.65], [-8.75, 6.21, 25.59], [-4.33, 12.54, 25.71], [-7.73, 6.0, 27.76], [-6.09, 8.04, 27.67], [-5.63, 12.62, 27.76], [-1.72, 10.36, 27.89], [-7.4, 10.13, 6.7], [-0.42, 4.05, 7.46], [5.42, 8.14, 7.51], [4.11, 6.2, 6.88], [1.46, 8.08, 9.03], [-8.76, 10.24, 8.98], [2.93, 6.1, 9.03], [1.48, 4.1, 9.22], [-7.33, 14.33, 11.07], [-0.02, 8.2, 11.2], [-0.01, 4.03, 11.2], [-7.36, 10.36, 11.24], [1.46, 3.96, 13.16], [2.93, 6.12, 13.25], [-8.78, 10.28, 13.25], [1.46, 8.29, 13.34], [-7.32, 10.21, 15.24], [-5.85, 12.37, 15.33], [0.0, 8.22, 15.33], [-7.32, 14.54, 15.42], [1.46, 8.14, 17.32], [-8.78, 10.31, 17.41], [2.93, 6.16, 17.41], [1.46, 4.17, 17.5], [-7.32, 14.39, 19.39], [0.0, 8.25, 19.48], [-5.85, 12.4, 19.48], [-7.32, 10.42, 19.57], [1.46, 4.02, 21.47], [2.93, 6.19, 21.56], [-8.78, 10.34, 21.56], [-10.25, 8.35, 21.65], [-7.33, 10.27, 23.56], [0.03, 4.12, 23.66], [-0.0, 8.25, 23.63], [4.41, 6.32, 23.74], [1.48, 8.19, 25.64], [-8.69, 10.43, 25.81], [2.97, 6.24, 25.74], [1.52, 4.25, 25.87], [-7.29, 14.44, 27.74], [-11.68, 8.3, 27.64], [-0.17, 4.26, 27.64], [-6.99, 10.54, 27.87], [-1.55, 1.82, 6.7], [-0.42, 12.36, 7.46], [-0.43, 8.14, 7.51], [-1.75, 6.2, 6.88], [-4.4, 8.08, 9.03], [2.95, 10.24, 8.98], [-2.93, 6.1, 9.03], [-4.37, 4.1, 9.22], [-1.48, 6.02, 11.07], [-5.88, 8.2, 11.2], [-0.01, 12.34, 11.2], [-1.5, 2.05, 11.24], [-4.39, 3.96, 13.16], [-2.93, 6.12, 13.25], [2.93, 10.28, 13.25], [-4.39, 8.29, 13.34], [-1.46, 1.9, 15.24], [-0.0, 4.06, 15.33], [-5.85, 8.22, 15.33], [-1.46, 6.23, 15.42], [-4.39, 8.14, 17.32], [2.93, 10.31, 17.41], [-2.93, 6.16, 17.41], [-4.39, 4.17, 17.5], [-1.46, 6.08, 19.39], [-5.85, 8.25, 19.48], [-0.0, 4.09, 19.48], [-1.46, 2.11, 19.57], [-4.39, 4.02, 21.47], [-2.93, 6.19, 21.56], [2.93, 10.34, 21.56], [1.46, 8.35, 21.65], [-1.48, 1.98, 23.57], [0.01, 12.38, 23.65], [-5.87, 8.28, 23.61], [-1.47, 6.26, 23.75], [-4.45, 8.14, 25.63], [2.91, 10.38, 25.75], [-2.99, 6.16, 25.71], [-4.46, 4.18, 25.89], [-1.72, 6.09, 27.77], [-0.31, 8.25, 27.52], [-0.43, 12.38, 27.56], [-1.39, 2.17, 27.84], [-2.09, 8.15, 41.3], [-3.56, 9.87, 40.03], [-1.3, 10.09, 38.52], [-2.77, 11.82, 37.24], [-3.67, 9.84, 34.54], [-1.47, 10.02, 33.21], [-2.38, 7.97, 31.7], [-3.85, 9.66, 30.4], [-1.56, 4.38, 41.3], [-3.03, 6.1, 40.03], [-0.76, 6.32, 38.52], [-2.23, 8.04, 37.24], [-3.14, 6.0, 34.53], [-0.93, 6.21, 33.19], [-1.85, 4.18, 31.66], [-3.33, 5.93, 30.4], [1.1, 10.42, 41.3], [-0.37, 12.14, 40.03], [-3.96, 4.05, 38.52], [-5.43, 5.77, 37.24], [-0.47, 12.05, 34.52], [-4.06, 3.94, 33.22], [0.82, 10.24, 31.75], [-0.53, 12.03, 30.48], [-9.54, 11.18, 41.3], [0.69, 4.59, 40.03], [2.96, 4.81, 38.52], [1.49, 6.53, 37.24], [0.57, 4.48, 34.44], [2.82, 4.66, 33.13], [-9.86, 10.91, 31.66], [0.42, 4.35, 30.38], [4.83, 8.91, 41.3], [-2.5, 2.32, 40.03], [-0.23, 2.54, 38.52], [-1.7, 4.26, 37.24], [-2.62, 2.18, 34.47], [-0.39, 2.44, 33.16], [4.55, 8.71, 31.65], [-2.78, 2.12, 30.38], [1.64, 6.64, 41.3], [0.16, 8.36, 40.03], [2.43, 8.58, 38.52], [0.96, 10.3, 37.24], [0.02, 8.28, 34.47], [2.28, 8.46, 33.15], [1.32, 6.4, 31.69], [-0.08, 8.19, 30.49], [-5.82, 9.67, 41.3], [-7.29, 11.39, 40.03], [-5.02, 11.6, 38.52], [-6.49, 13.33, 37.24], [-7.4, 11.26, 34.43], [-5.1, 11.56, 33.21], [-6.03, 9.48, 31.82], [-7.56, 11.12, 30.53], [-9.01, 7.4, 41.3], [-10.48, 9.12, 40.03], [-8.22, 9.34, 38.52], [-9.68, 11.06, 37.24], [-10.64, 9.02, 34.47], [-8.39, 9.2, 33.19], [-9.26, 7.13, 31.68], [-10.74, 8.79, 30.39], [-6.35, 13.44, 41.3], [3.89, 6.85, 40.03], [-5.55, 15.38, 38.52], [4.69, 8.79, 37.24], [3.76, 6.72, 34.42], [-5.69, 15.29, 33.15], [-6.57, 13.24, 31.66], [3.59, 6.61, 30.46], [-5.28, 5.89, 41.3], [-6.76, 7.61, 40.03], [-4.49, 7.83, 38.52], [-5.96, 9.55, 37.24], [-6.87, 7.52, 34.52], [-4.58, 7.77, 33.27], [-5.51, 5.71, 31.84], [-6.91, 7.44, 30.57], [-2.62, 11.93, 41.3], [-4.1, 13.65, 40.03], [-7.68, 5.56, 38.52], [-9.15, 7.28, 37.24], [-4.22, 13.61, 34.5], [-1.97, 13.77, 33.24], [-2.87, 11.73, 31.67], [-4.39, 13.35, 30.23]], "relaxed_positions_A": [[-1.55, 10.13, 6.7], [-6.28, 12.36, 7.46], [-6.29, 8.14, 7.51], [-7.6, 6.2, 6.88], [-10.25, 8.08, 9.03], [-2.91, 10.24, 8.98], [-2.93, 14.41, 9.03], [-4.37, 12.41, 9.22], [-7.33, 6.02, 11.07], [-5.88, 16.51, 11.2], [-5.87, 12.34, 11.2], [-1.5, 10.36, 11.24], [-4.39, 12.27, 13.16], [-2.93, 14.44, 13.25], [-2.93, 10.28, 13.25], [-10.25, 8.29, 13.34], [-1.46, 10.21, 15.24], [0.0, 12.37, 15.33], [-5.85, 16.53, 15.33], [-7.32, 6.23, 15.42], [-10.25, 8.14, 17.32], [-2.93, 10.31, 17.41], [-2.93, 14.47, 17.41], [-4.39, 12.48, 17.5], [-7.32, 6.08, 19.39], [-5.85, 16.56, 19.48], [0.0, 12.4, 19.48], [-1.46, 10.42, 19.57], [-4.39, 12.33, 21.47], [-2.93, 14.5, 21.56], [-2.93, 10.34, 21.56], [-4.39, 8.35, 21.65], [-1.47, 10.23, 23.52], [-5.88, 12.44, 23.62], [0.01, 0.0, 23.65], [-7.28, 6.27, 23.66], [-10.16, 8.23, 25.6], [-2.98, 10.32, 25.64], [-8.74, 6.21, 25.63], [-4.35, 12.56, 25.73], [-7.63, 6.06, 27.76], [-5.92, 8.06, 27.76], [-5.67, 12.62, 27.78], [-1.7, 10.39, 27.87], [-7.4, 10.13, 6.7], [-0.42, 4.05, 7.46], [5.42, 8.14, 7.51], [4.11, 6.2, 6.88], [1.46, 8.08, 9.03], [-8.76, 10.24, 8.98], [2.93, 6.1, 9.03], [1.48, 4.1, 9.22], [-7.33, 14.33, 11.07], [-0.02, 8.2, 11.2], [-0.01, 4.03, 11.2], [-7.36, 10.36, 11.24], [1.46, 3.96, 13.16], [2.93, 6.12, 13.25], [-8.78, 10.28, 13.25], [1.46, 8.29, 13.34], [-7.32, 10.21, 15.24], [-5.85, 12.37, 15.33], [0.0, 8.22, 15.33], [-7.32, 14.54, 15.42], [1.46, 8.14, 17.32], [-8.78, 10.31, 17.41], [2.93, 6.16, 17.41], [1.46, 4.17, 17.5], [-7.32, 14.39, 19.39], [0.0, 8.25, 19.48], [-5.85, 12.4, 19.48], [-7.32, 10.42, 19.57], [1.46, 4.02, 21.47], [2.93, 6.19, 21.56], [-8.78, 10.34, 21.56], [-10.25, 8.35, 21.65], [-7.34, 10.27, 23.58], [0.04, 4.1, 23.68], [-0.0, 8.25, 23.63], [4.4, 6.31, 23.74], [1.46, 8.18, 25.64], [-8.69, 10.41, 25.85], [2.94, 6.23, 25.74], [1.51, 4.23, 25.88], [-7.33, 14.44, 27.75], [-11.69, 8.29, 27.68], [-0.19, 4.26, 27.66], [-6.98, 10.51, 27.9], [-1.55, 1.82, 6.7], [-0.42, 12.36, 7.46], [-0.43, 8.14, 7.51], [-1.75, 6.2, 6.88], [-4.4, 8.08, 9.03], [2.95, 10.24, 8.98], [-2.93, 6.1, 9.03], [-4.37, 4.1, 9.22], [-1.48, 6.02, 11.07], [-5.88, 8.2, 11.2], [-0.01, 12.34, 11.2], [-1.5, 2.05, 11.24], [-4.39, 3.96, 13.16], [-2.93, 6.12, 13.25], [2.93, 10.28, 13.25], [-4.39, 8.29, 13.34], [-1.46, 1.9, 15.24], [0.0, 4.06, 15.33], [-5.85, 8.22, 15.33], [-1.46, 6.23, 15.42], [-4.39, 8.14, 17.32], [2.93, 10.31, 17.41], [-2.93, 6.16, 17.41], [-4.39, 4.17, 17.5], [-1.46, 6.08, 19.39], [-5.85, 8.25, 19.48], [0.0, 4.09, 19.48], [-1.46, 2.11, 19.57], [-4.39, 4.02, 21.47], [-2.93, 6.19, 21.56], [2.93, 10.34, 21.56], [1.46, 8.35, 21.65], [-1.48, 1.97, 23.57], [-0.0, 12.39, 23.64], [-5.88, 8.28, 23.61], [-1.46, 6.25, 23.72], [-4.43, 8.16, 25.59], [2.87, 10.37, 25.72], [-2.98, 6.17, 25.66], [-4.46, 4.2, 25.86], [-1.73, 6.1, 27.72], [-0.32, 8.26, 27.54], [-0.43, 12.4, 27.53], [-1.42, 2.16, 27.79], [-2.05, 8.18, 41.37], [-3.52, 9.9, 40.1], [-1.26, 10.12, 38.59], [-2.73, 11.84, 37.31], [-3.63, 9.83, 34.51], [-1.42, 10.02, 33.2], [-2.37, 7.96, 31.71], [-3.88, 9.62, 30.41], [-1.52, 4.4, 41.37], [-2.99, 6.12, 40.1], [-0.72, 6.34, 38.59], [-2.19, 8.06, 37.31], [-3.11, 6.0, 34.52], [-0.9, 6.21, 33.19], [-1.82, 4.19, 31.65], [-3.34, 5.91, 30.41], [1.14, 10.44, 41.37], [-0.33, 12.16, 40.1], [-3.92, 4.07, 38.59], [-5.39, 5.79, 37.31], [-0.44, 12.05, 34.52], [-4.04, 3.94, 33.22], [0.84, 10.24, 31.69], [-0.54, 12.03, 30.48], [-9.5, 11.2, 41.37], [0.73, 4.61, 40.1], [3.0, 4.83, 38.59], [1.53, 6.55, 37.31], [0.57, 4.47, 34.43], [2.84, 4.65, 33.16], [-9.85, 10.91, 31.66], [0.44, 4.34, 30.37], [4.87, 8.93, 41.37], [-2.46, 2.34, 40.1], [-0.19, 2.56, 38.59], [-1.66, 4.28, 37.31], [-2.62, 2.18, 34.48], [-0.39, 2.43, 33.18], [4.58, 8.7, 31.65], [-2.73, 2.12, 30.4], [1.68, 6.67, 41.37], [0.2, 8.39, 40.1], [2.47, 8.6, 38.59], [1.0, 10.33, 37.31], [0.05, 8.27, 34.48], [2.29, 8.46, 33.16], [1.34, 6.39, 31.66], [-0.08, 8.18, 30.5], [-5.78, 9.69, 41.37], [-7.25, 11.41, 40.1], [-4.98, 11.63, 38.59], [-6.45, 13.35, 37.31], [-7.4, 11.26, 34.46], [-5.09, 11.55, 33.25], [-6.03, 9.46, 31.87], [-7.54, 11.1, 30.57], [-8.97, 7.42, 41.37], [-10.44, 9.14, 40.1], [-8.18, 9.36, 38.59], [-9.65, 11.08, 37.31], [-10.66, 9.02, 34.47], [-8.39, 9.2, 33.24], [-9.27, 7.12, 31.72], [-10.71, 8.79, 30.39], [-6.31, 13.47, 41.37], [3.93, 6.87, 40.1], [-5.51, 15.4, 38.59], [4.72, 8.82, 37.31], [3.73, 6.72, 34.45], [-5.71, 15.27, 33.2], [-6.54, 13.22, 31.68], [3.63, 6.6, 30.5], [-5.24, 5.91, 41.37], [-6.72, 7.63, 40.1], [-4.45, 7.85, 38.59], [-5.92, 9.57, 37.31], [-6.87, 7.51, 34.54], [-4.57, 7.75, 33.3], [-5.5, 5.69, 31.85], [-6.94, 7.43, 30.63], [-2.58, 11.95, 41.37], [-4.06, 13.67, 40.1], [-7.64, 5.58, 38.59], [-9.11, 7.31, 37.31], [-4.21, 13.62, 34.5], [-1.97, 13.75, 33.25], [-2.87, 11.72, 31.67], [-4.36, 13.33, 30.23]], "largest_force_eV_per_A": 0.027}, "run_times": ["structure search with the learned potential PET-MAD and D3 (220 atoms): 345 s on 16 vCPUs (AMD EPYC).", "r²SCAN+rVV10 potentials and edges of a bulk crystal in our DFT code (4 atoms): 4 s on 16 vCPUs (AMD EPYC).", "HSE06 band edges of a bulk crystal in our DFT code (4 atoms): 7 s on 16 vCPUs (AMD EPYC).", "r²SCAN+rVV10 relaxation of a slab in our DFT code, 3 runs (88 to 220 atoms): 112 to 1,137 s each on 16 vCPUs (AMD EPYC).", "r²SCAN+rVV10 single point of a slab in our DFT code (220 atoms): 388 s on 60 vCPUs (Intel Xeon).", "r²SCAN+rVV10 single point of a slab in our DFT code, 2 runs (88 to 132 atoms): 124 to 273 s each on 16 vCPUs (AMD EPYC)."]}